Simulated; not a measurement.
{"series": "Wet etching by HF₂⁻, with 3 further water molecules: Si–SiH₃, with H or SiH₃ on the centre", "what_changes": "the number of SiH₃ groups on the centre", "about": "These values are gathered from the members' own records, and the series may have further members that aren't given here. A pair of members is compared in the methods that have both. The methods disagree on it if two put it in opposite orders, each by more than any stated margin, and it's otherwise too close to tell if one is within that margin. Signs are counted likewise. A percentage is null where the mean size is within the margin. Agreement between methods doesn't show that they're right.", "quantities": [{"quantity": "the free-energy barrier at 25 °C, in kJ/mol, as the largest rise from the separate reactants, their complex or an intermediate", "methods_and_checks": ["Each cluster is a free molecule, whose name gives the bond that breaks after a dash, or as atoms 1 and 2 of its SMILES, and one step's rate isn't a film's etch rate. The functionals' values are def2-TZVPD single points by PySCF 2.15.1, in SMD water unless another continuum is named, on B3LYP-D4's structures, which a learned potential proposed, and with B3LYP-D4's vibrations. Any CCSD(T) is Psi4 1.11's DLPNO, with MP2's correction to the basis limit and ωB97M-V's solvation. The separate reactants are the cluster alone, and the etchant with its waters, each at 1 mol/L but for water, which is pure. Every method's barrier is along the path whose top is the lowest found by ωB97M-V, though it may start from a minimum beside that path, and every method's highest free energy is on that same path, which needn't be the lowest by the other methods. These calculations missed their check against measurements. ωB97M-V's barriers are 13 kJ/mol (17%) off on average for molecules in water, and order 49 of 53 clearly different pairs rightly, but its differences are about as far off as the measured ones are large. Against films' etch rates it's 27 kJ/mol (30%) off for Si, Ge and their compounds, and 44 (54%) too low for metals' oxides. It orders only 24 of 35 clear pairs of films rightly, and wrongly makes nitride faster than silica in dilute HF, and Ge slower than Si in H₂O₂."], "members": [{"member": "SiH₃–SiH₃", "note": "Associative.", "ωB97M-V": 98.6, "PBE0-D3(BJ)": 106.8, "r²SCAN-D4": 99.5, "LC-ωPBE-D3(BJ)": 122.9, "CCSD(T)": 115.2, "ωB97M-V in C-PCM": 97.6}, {"member": "SiH₂(SiH₃)–SiH₃", "note": "Associative. Its record lists a doubt.", "ωB97M-V": 114.3, "PBE0-D3(BJ)": 123.4, "r²SCAN-D4": 115.2, "LC-ωPBE-D3(BJ)": 137.8, "CCSD(T)": 131.1, "ωB97M-V in C-PCM": 109.8}, {"member": "SiH(SiH₃)₂–SiH₃", "note": "Associative.", "ωB97M-V": 118.3, "PBE0-D3(BJ)": 127.9, "r²SCAN-D4": 119.4, "LC-ωPBE-D3(BJ)": 137.2, "CCSD(T)": 135.3, "ωB97M-V in C-PCM": 118.2}, {"member": "Si(SiH₃)₃–SiH₃", "note": "Associative.", "ωB97M-V": 139.7, "PBE0-D3(BJ)": 151.3, "r²SCAN-D4": 143.1, "LC-ωPBE-D3(BJ)": 161.3, "ωB97M-V in C-PCM": 141.4}], "agreement": {"margin": 4.0, "all methods": {"on_each_member's_sign": {"agree": 4, "disagree": 0}, "on_each_pair's_order": {"agree": 5, "disagree": 0, "too_close_to_tell": 1}}, "PBE0-D3(BJ) against ωB97M-V": {"on_each_member's_sign": {"agree": 4, "disagree": 0}, "on_each_pair's_order": {"agree": 5, "disagree": 0, "too_close_to_tell": 1}, "mean_difference": 9.63, "mean_absolute_difference_as_percent_of_the_mean_size": 8.2, "mean_absolute_difference_in_changes_between_members_as_percent_of_their_mean_size": 8.4}, "r²SCAN-D4 against ωB97M-V": {"on_each_member's_sign": {"agree": 4, "disagree": 0}, "on_each_pair's_order": {"agree": 5, "disagree": 0, "too_close_to_tell": 1}, "mean_difference": 1.58, "mean_absolute_difference_as_percent_of_the_mean_size": 1.3, "mean_absolute_difference_in_changes_between_members_as_percent_of_their_mean_size": 6.0}, "LC-ωPBE-D3(BJ) against ωB97M-V": {"on_each_member's_sign": {"agree": 4, "disagree": 0}, "on_each_pair's_order": {"agree": 5, "disagree": 0, "too_close_to_tell": 1}, "mean_difference": 22.1, "mean_absolute_difference_as_percent_of_the_mean_size": 18.8, "mean_absolute_difference_in_changes_between_members_as_percent_of_their_mean_size": 14.2}, "ωB97M-V in C-PCM against ωB97M-V": {"on_each_member's_sign": {"agree": 4, "disagree": 0}, "on_each_pair's_order": {"agree": 5, "disagree": 0, "too_close_to_tell": 1}, "mean_difference": -0.975, "mean_absolute_difference_as_percent_of_the_mean_size": 1.6, "mean_absolute_difference_in_changes_between_members_as_percent_of_their_mean_size": 15.3}, "CCSD(T) against ωB97M-V": {"on_each_member's_sign": {"agree": 3, "disagree": 0}, "on_each_pair's_order": {"agree": 2, "disagree": 0, "too_close_to_tell": 1}, "mean_difference": 16.8, "mean_absolute_difference_as_percent_of_the_mean_size": 15.2, "mean_absolute_difference_in_changes_between_members_as_percent_of_their_mean_size": 2.0}}}, {"quantity": "the path's highest free energy above the separate reactants at 25 °C, in kJ/mol", "methods_and_checks": ["Each cluster is a free molecule, whose name gives the bond that breaks after a dash, or as atoms 1 and 2 of its SMILES, and one step's rate isn't a film's etch rate. The functionals' values are def2-TZVPD single points by PySCF 2.15.1, in SMD water unless another continuum is named, on B3LYP-D4's structures, which a learned potential proposed, and with B3LYP-D4's vibrations. Any CCSD(T) is Psi4 1.11's DLPNO, with MP2's correction to the basis limit and ωB97M-V's solvation. The separate reactants are the cluster alone, and the etchant with its waters, each at 1 mol/L but for water, which is pure. Every method's barrier is along the path whose top is the lowest found by ωB97M-V, though it may start from a minimum beside that path, and every method's highest free energy is on that same path, which needn't be the lowest by the other methods. These calculations missed their check against measurements. ωB97M-V's barriers are 13 kJ/mol (17%) off on average for molecules in water, and order 49 of 53 clearly different pairs rightly, but its differences are about as far off as the measured ones are large. Against films' etch rates it's 27 kJ/mol (30%) off for Si, Ge and their compounds, and 44 (54%) too low for metals' oxides. It orders only 24 of 35 clear pairs of films rightly, and wrongly makes nitride faster than silica in dilute HF, and Ge slower than Si in H₂O₂."], "members": [{"member": "SiH₃–SiH₃", "ωB97M-V": 98.6, "PBE0-D3(BJ)": 106.8, "r²SCAN-D4": 99.5, "LC-ωPBE-D3(BJ)": 122.9, "CCSD(T)": 115.2, "ωB97M-V in C-PCM": 97.6}, {"member": "SiH₂(SiH₃)–SiH₃", "ωB97M-V": 114.3, "PBE0-D3(BJ)": 123.4, "r²SCAN-D4": 115.2, "LC-ωPBE-D3(BJ)": 137.8, "CCSD(T)": 131.1, "ωB97M-V in C-PCM": 109.8}, {"member": "SiH(SiH₃)₂–SiH₃", "ωB97M-V": 118.3, "PBE0-D3(BJ)": 127.9, "r²SCAN-D4": 119.4, "LC-ωPBE-D3(BJ)": 137.2, "CCSD(T)": 135.3, "ωB97M-V in C-PCM": 118.2}, {"member": "Si(SiH₃)₃–SiH₃", "ωB97M-V": 139.7, "PBE0-D3(BJ)": 151.3, "r²SCAN-D4": 143.1, "LC-ωPBE-D3(BJ)": 161.3, "ωB97M-V in C-PCM": 141.4}], "agreement": {"margin": 4.0, "all methods": {"on_each_member's_sign": {"agree": 4, "disagree": 0}, "on_each_pair's_order": {"agree": 5, "disagree": 0, "too_close_to_tell": 1}}, "PBE0-D3(BJ) against ωB97M-V": {"on_each_member's_sign": {"agree": 4, "disagree": 0}, "on_each_pair's_order": {"agree": 5, "disagree": 0, "too_close_to_tell": 1}, "mean_difference": 9.63, "mean_absolute_difference_as_percent_of_the_mean_size": 8.2, "mean_absolute_difference_in_changes_between_members_as_percent_of_their_mean_size": 8.4}, "r²SCAN-D4 against ωB97M-V": {"on_each_member's_sign": {"agree": 4, "disagree": 0}, "on_each_pair's_order": {"agree": 5, "disagree": 0, "too_close_to_tell": 1}, "mean_difference": 1.58, "mean_absolute_difference_as_percent_of_the_mean_size": 1.3, "mean_absolute_difference_in_changes_between_members_as_percent_of_their_mean_size": 6.0}, "LC-ωPBE-D3(BJ) against ωB97M-V": {"on_each_member's_sign": {"agree": 4, "disagree": 0}, "on_each_pair's_order": {"agree": 5, "disagree": 0, "too_close_to_tell": 1}, "mean_difference": 22.1, "mean_absolute_difference_as_percent_of_the_mean_size": 18.8, "mean_absolute_difference_in_changes_between_members_as_percent_of_their_mean_size": 14.2}, "ωB97M-V in C-PCM against ωB97M-V": {"on_each_member's_sign": {"agree": 4, "disagree": 0}, "on_each_pair's_order": {"agree": 5, "disagree": 0, "too_close_to_tell": 1}, "mean_difference": -0.975, "mean_absolute_difference_as_percent_of_the_mean_size": 1.6, "mean_absolute_difference_in_changes_between_members_as_percent_of_their_mean_size": 15.3}, "CCSD(T) against ωB97M-V": {"on_each_member's_sign": {"agree": 3, "disagree": 0}, "on_each_pair's_order": {"agree": 2, "disagree": 0, "too_close_to_tell": 1}, "mean_difference": 16.8, "mean_absolute_difference_as_percent_of_the_mean_size": 15.2, "mean_absolute_difference_in_changes_between_members_as_percent_of_their_mean_size": 2.0}}}]}